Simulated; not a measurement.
{"series": "Core-level shifts of the host's atoms around a guest on a site of Zr next to an interstitial H in zircon, ZrSiO₄", "what_changes": "the guest and the charge, and with them at times the shape or the kind of site", "about": "These values are gathered from the members' own records, and the series may have further members that aren't given here. A pair of members is compared in the methods that have both. The methods disagree on it if two put it in opposite orders, each by more than any stated margin, and it's otherwise too close to tell if one is within that margin. Signs are counted likewise. A percentage is null where the mean size is within the margin. Agreement between methods doesn't show that they're right.", "quantities": [{"quantity": "the O 1s shift of any O that is bonded to H, or else of the defect's own O, or else of the one whose bonds it changes most, or if our count of bonds finds none, of the one within 5.5 Å that has the largest initial-state shift, against its own site in the perfect crystal (or, if it's on none, the mean of the sites), in eV", "methods_and_checks": ["Each is a ΔSCF shift in VASP, with a whole core hole, on r²SCAN's structure in a cell of 180 sites, and is positive for a higher binding energy. A small v is a vacancy. This method missed its lab check: r²SCAN's shifts of hosts' atoms were a mean 56% off those measured for the same bonds at surfaces, at interfaces and in films, mostly too large at charged defects and too small at neutral ones, and its shifts of guests were 89% off. That of Si–H in silicon had the wrong sign, and no metal's line was checked."], "members": [{"member": "La_Zr–H_i(0)", "note": "The O is on or near a site of its own, 1.0 Å from the nearest part of the defect, and has 1 H at 0.99 Å, 1 Si at 1.70 Å, 1 Zr at 2.37 Å and 1 La at 2.59 Å.", "r²SCAN": 2.37, "HSE06": 2.39, "PBEsol": 2.19}, {"member": "Y_Zr–H_i(0)", "note": "The O is on or near a site of its own, 1.0 Å from the nearest part of the defect, and has 1 H at 0.99 Å, 1 Si at 1.70 Å, 1 Zr at 2.33 Å and 1 Y at 2.52 Å.", "r²SCAN": 2.43, "HSE06": 2.45, "PBEsol": 2.25}], "agreement": {"margin": 0.1, "all methods": {"on_each_member's_sign": {"agree": 2, "disagree": 0}, "on_each_pair's_order": {"agree": 0, "disagree": 0, "too_close_to_tell": 1}}, "HSE06 against r²SCAN": {"on_each_member's_sign": {"agree": 2, "disagree": 0}, "on_each_pair's_order": {"agree": 0, "disagree": 0, "too_close_to_tell": 1}, "mean_difference": 0.02, "mean_absolute_difference_as_percent_of_the_mean_size": 0.8, "mean_absolute_difference_in_changes_between_members_as_percent_of_their_mean_size": null}, "PBEsol against r²SCAN": {"on_each_member's_sign": {"agree": 2, "disagree": 0}, "on_each_pair's_order": {"agree": 0, "disagree": 0, "too_close_to_tell": 1}, "mean_difference": -0.18, "mean_absolute_difference_as_percent_of_the_mean_size": 7.5, "mean_absolute_difference_in_changes_between_members_as_percent_of_their_mean_size": null}}}]}